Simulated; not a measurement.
{"formula": "CaCu2P4", "space_group": "Fddd", "property": "orbital make-up of the electronic states", "method": {"name": "r²SCAN, with Löwdin's projections of the states", "program": "our DFT code", "known_error": "In our tests on 61 crystals, our DFT code and VASP agreed within 0.05 eV on a centre and 1 point on a share nine times in ten, but another choice of orbitals often changes a share by 10 to 60% of itself, and typically moves a centre by 0.1 eV, or by 0.3 for an early metal's d and 0.7 for a metal's p."}, "notes": ["Our DFT code projects the states on free atoms' orbitals, made orthogonal by Löwdin's method, and our own script averages over energy, so counts and shares are approximate.", "A shell's centre is the mean energy of the middle 80% of its filled states, over all its element's atoms, and its marks are the means around their 10% and 90% points. Its count includes its share of the bonds, so a formally empty shell has one too.", "Energies are from the Fermi level, and states are counted down to −12 eV, or −17 for P 3p. A shell may have gaps between its marks, so its centre is a mean and needn't be a level. Weight in a distant band can pull a mark far out, and the centre too.", "Densities of states are of both spins, and are converged to about 5%, except beside narrow peaks and in dips. Those at the Fermi level are averaged over about 0.1 eV, so beside a steep edge they take in its tail.", "The rest of the states lies in shells that aren't named, such as most elements' outer s, or in no orbital, as between the atoms. Most metals' empty p shells aren't projected on, so their neighbours' counts and shares take in part of that weight.", "The empty d shell of Ca is projected on for the shares, and not for the counts.", "The d shell of Ca is wide enough to take in part of the neighbours' states, so its weight at the Fermi level can be too high."], "structure": {"origin_choice": 2, "cell": {"a": 5.248, "b": 9.541, "c": 19.56}, "sites": [["Ca", "8a", 0.125, 0.125, 0.125], ["Cu", "16g", 0.125, 0.125, 0.4984], ["P", "32h", 0.0499, 0.3066, 0.5737]], "relaxed_in": "r²SCAN", "starting_structure": "a guess, made by putting other elements into another crystal's structure, and relaxing or resizing it with learned potentials"}, "values": {"filled_shells": {"Cu 3d": {"electrons_per_atom": 9.7, "centre_eV": -3.74, "lower_mark_eV": -5.2, "upper_mark_eV": -2.3}, "P 3p": {"electrons_per_atom": 3.9, "centre_eV": -4.68, "lower_mark_eV": -9.2, "upper_mark_eV": -1.3}}, "states_at_the_fermi_level_per_eV_per_atom": 0.13, "mean_states_per_eV_per_atom_in_ranges_from_the_fermi_level": {"−1.5 to 0 eV": 0.28, "−0.3 to 0 eV": 0.16, "0 to 0.3 eV": 0.085, "0 to 1.5 eV": 0.22}, "shares_at_the_fermi_level_percent": {"P 3p": 60, "Cu 3d": 13, "Ca 3d": 10, "the rest": 17}, "states_at_the_fermi_level_per_eV_per_atom_of_its_element": {"Ca 3d": 0.089, "Cu 3d": 0.06, "P 3p": 0.14}}, "ground_state": {"method": "r²SCAN", "program": "our DFT code", "energy_above_hull_meV_per_atom": 35, "magnetic_order": "none"}, "notes_on_the_results": {"notes": ["Within 1.5 eV of the Fermi level the density of states, per eV and atom and averaged over about 0.1 eV, is highest (0.57) at +1.45 eV. Within 1.5 eV of the Fermi level it is lowest (0.078) at +0.20 eV."]}, "run_times": {"this_property": ["Our DFT code, r²SCAN single point with density of states, 2 runs (14 atoms, 8×8×8 k-mesh, 15×15×15 k-mesh for the density of states): 54 to 58 s each on 16 vCPUs (AMD EPYC).", "Of these, the runs added for the analysis of the shells (methods run: r²SCAN) used 15 vCPU-minutes.", "Of these, the runs added for the analysis of the Fermi level (methods run: r²SCAN) used 14 vCPU-minutes.", "A calculation may also rest on runs that weren't added for it."]}}